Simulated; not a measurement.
{"material": "P2₁/c ZrO₂(110) on C2/m Lu₂Si₂O₇(110)", "family": "junctions of semiconductors and insulators", "design": {"substrate": "Lu2Si2O7", "film": "ZrO2", "fit": 1}, "method": "One abrupt interface between two stoichiometric slabs in vacuum, at 0 K, with the film strained to the substrate. Indices are on the axes of each space group's standard setting. Each crystal was relaxed beforehand in r²SCAN+rVV10 in VASP. The learned potential PET-MAD ranked its faces and endings, and with D3 chose the arrangement, and but for magnetic metals and some other magnets set the film's thinning and inner displacements and each slab's far face, which DFT holds as they are. r²SCAN+rVV10 in our DFT code (PAW, 480 eV, dipole correction) relaxed up to 6 Å on each side of the interface, and the same atoms of each slab alone, for up to three pairs of endings. The values are those of the pair with the highest work of separation less the cost of its two cuts, which is the potential's less what the bare slabs gain in DFT. Band edges are those of the unstrained bulk crystals in HSE06, plus any spin–orbit shift from r²SCAN in VASP, lined up by the atoms' potentials in each slab's middle, and followed to the interface along any field there.", "check_against_measurements": {"summary": "The valence offsets were compared with published measurements on 103 pairs, whatever face was measured, and the conduction offsets on 40, many of them derived from measured gaps. They were 0.91 and 0.93 eV off (root mean square). Half of the valence offsets were within 0.38 eV, but 19 missed by over 1 eV, and the worst by 3.9 eV. Sorted afterwards, those with a face that is said to be made neutral by a partly filled plane, or with a warning of a field, did no better than predicting no change, and those with a gap of over 6 eV were about 1.2 eV off. The work and the dipole are unchecked. About a fifth of the library was added after this comparison: most of its magnets, ordered alloys and semimetals, every crystal of over 24 atoms, and those with Pr, Nd or a noble gas.", "properties": {"valence offset": {"bar": "missed, with a mean error in a change of 0.92 eV, against a bar of 0.35 and 1.76 for predicting no change", "least_change_taken_as_resolved": "0.95 eV"}, "conduction offset": {"bar": "missed, with a mean error in a change of 0.70 eV, against a bar of 0.35 and 1.42 for predicting no change", "least_change_taken_as_resolved": "0.95 eV"}}}, "known_limit": "Where our DFT code holds a lanthanide's 4f shell in the core, it uses pslibrary's PAW files with an added f projector. That projector was set by agreement with VASP, so a repeat in VASP isn't wholly independent.", "warnings": ["The 4f electrons of Lu are held in the core, as for a trivalent atom, by pslibrary's PAW files with an added f projector that was set by agreement with VASP.", "Nothing tests how far the two crystals would react in time, or whether this interface could be grown. Other faces, endings or oxygen contents can give very different values."], "caution": "Some of these results are doubtful; see the notes after them.", "substrate": {"formula": "Lu2Si2O7", "space_group": "C2/m", "lattice_lengths_A": [6.701, 8.735, 4.699], "face": "(110)", "cells_in_the_ending": 1, "outer_planes_before_relaxing": "O₂, Lu at 0.4 Å, Si at 0.9 Å, O at 1.6 Å", "on_the_relaxed_bare_face": "each element's outermost atom lies at a depth of 0.0 Å for O, 0.6 Å for Lu and 0.9 Å for Si", "hse06_gap_eV": 6.72, "r2scan_rvv10_gap_without_spin_orbit_coupling_eV": 5.47, "spin_orbit_coupling_included": true, "bare_ionisation_energy_eV": 8.27, "bare_electron_affinity_eV": 1.55}, "film": {"formula": "ZrO2", "space_group": "P2_1/c", "lattice_lengths_A": [5.141, 5.22, 5.318], "face": "(110)", "cells_in_the_ending": 1, "outer_planes_before_relaxing": "ZrO₃, Zr at 0.5 Å, O at 0.8 Å, O at 1.5 Å", "on_the_relaxed_bare_face": "each element's outermost atom lies at a depth of 0.0 Å for O and 0.4 Å for Zr", "note": "The lattice lengths are the unstrained crystal's, and the bare levels the strained film's.", "hse06_gap_eV": 5.2, "r2scan_rvv10_gap_without_spin_orbit_coupling_eV": 4.13, "spin_orbit_coupling_included": true, "bare_ionisation_energy_eV": 7.12, "bare_electron_affinity_eV": 1.92}, "fit": "2 cells of ZrO₂(110) on 3 of Lu₂Si₂O₇(110), with [001] along [1-10], in 77.0 Å² and 252 atoms; the film is strained by +3.5% and −4.0% in the plane and +0.6% along its normal", "values": {"valence_offset_eV": 0.47, "conduction_offset_eV": -1.05, "work_of_separation_J_per_m2": 1.78, "shortest_distance_across_A": 2.09, "interface_dipole_eV": -0.68, "alignment": "straddling (type I), with the lower conduction edge in ZrO₂ and the higher valence edge in ZrO₂"}, "standard_errors": {}, "definitions": {"valence_offset_eV": "The film's valence edge less the substrate's.", "conduction_offset_eV": "The film's conduction edge less the substrate's.", "work_of_separation_J_per_m2": "The energy to part the interface into two relaxed slabs, with the film still strained.", "shortest_distance_across_A": "The shortest distance between an atom of the substrate and one of the film.", "interface_dipole_eV": "How far joining raises the film's levels against the substrate's, from where a common vacuum level puts them."}, "search": ["the learned potential PET-MAD, with D3's dispersion, relaxed 32 placings, and has a work of separation of 1.75 J/m² for this one", "Lu₂Si₂O₇ ends, before relaxing and in one cell of its face, in O₂, Lu at 0.4 Å, Si at 0.9 Å, O at 1.6 Å", "ZrO₂ ends, before relaxing and in one cell of its face, in ZrO₃, Zr at 0.5 Å, O at 0.8 Å, O at 1.5 Å"], "other_endings": [], "bonding": "shortest distance across 2.09 Å (Zr–O, the film's atom first); contacts within 1.17 times their covalent radii and 0.7 Å of both atoms' shortest: Zr–O 7.8 per nm² at 2.09–2.36 Å, O–Lu 6.5 per nm² at 2.13–2.29 Å", "structure": {"cell_A": [[-0.704, 5.46, 0.0], [-14.098, 0.0, 0.0], [0.0, 0.0, 51.2]], "symbols": "O O Lu Si O O O Si Lu O O O O Lu Si O O O Si Lu O O O O Lu Si O O O Si Lu O O O O Lu Si O O O Si Lu O O O O Lu Si O O O Si Lu O O O O Lu Si O O O Si Lu O O O O Lu Si O O O Si Lu O O O O Lu Si O O O Si Lu O O O O Lu Si O O O Si Lu O O O O Lu Si O O O Si Lu O O O O Lu Si O O O Si Lu O O O O Lu Si O O O Si Lu O O O O O Zr Zr O O Zr Zr O O O O O O Zr Zr O O Zr Zr O O O O O O Zr Zr O O Zr Zr O O O O O O Zr Zr O O Zr Zr O O O O O O Zr Zr O O Zr Zr O O O O O O Zr Zr O O Zr Zr O O O O O O Zr Zr O O Zr Zr O O O O O O Zr Zr O O Zr Zr O O O O O O Zr Zr O O Zr Zr O O O O O O Zr Zr O O Zr Zr O O O", "substrate_atoms": 132, "positions_from_the_learned_potential_A": [[-6.64, 0.37, 6.76], [-9.79, 2.68, 6.5], [-8.3, 4.0, 7.16], [-5.93, 1.65, 7.42], [-7.05, 2.63, 8.18], [-4.98, 1.12, 8.67], [-8.99, 4.35, 9.11], [-9.16, 0.08, 9.8], [-7.54, 2.99, 10.27], [-6.41, 4.87, 10.6], [-8.25, 1.0, 10.8], [-6.12, 2.26, 11.88], [-8.68, 3.92, 11.9], [-6.81, 0.26, 12.32], [-5.19, 3.27, 12.76], [-6.12, 4.41, 13.49], [-9.16, 2.4, 13.93], [-7.51, 0.4, 14.37], [-8.43, 1.53, 15.09], [-6.81, 4.55, 15.54], [-4.94, 0.88, 15.95], [-7.51, 2.54, 15.97], [-5.41, 3.79, 17.12], [-7.98, 5.45, 17.14], [-6.11, 1.78, 17.56], [-9.19, 4.8, 18.01], [-9.41, 0.48, 18.73], [-8.46, 3.93, 19.17], [-6.8, 1.93, 19.61], [-7.73, 3.06, 20.33], [-5.4, 0.62, 20.78], [-8.94, 2.41, 21.2], [-6.8, 4.07, 21.21], [-9.45, 5.32, 22.4], [-6.55, 1.43, 22.57], [-5.36, 3.33, 22.72], [-7.81, 0.76, 23.37], [-8.64, 1.89, 24.21], [-7.95, 5.03, 24.4], [-5.4, 4.32, 24.54], [-6.64, 4.92, 25.37], [-9.46, 2.04, 26.39], [-6.65, 3.78, 26.54], [-5.85, 0.82, 26.24], [-1.94, 0.37, 6.76], [-5.09, 2.68, 6.5], [-3.6, 4.0, 7.16], [-1.24, 1.65, 7.42], [-2.35, 2.63, 8.18], [-0.28, 1.12, 8.67], [-4.29, 4.35, 9.11], [-4.46, 0.08, 9.8], [-2.84, 2.99, 10.27], [-1.71, 4.87, 10.6], [-3.55, 1.0, 10.8], [-1.42, 2.26, 11.88], [-3.98, 3.92, 11.9], [-2.11, 0.26, 12.32], [-0.49, 3.27, 12.76], [-1.42, 4.41, 13.49], [-4.46, 2.4, 13.93], [-2.81, 0.4, 14.37], [-3.73, 1.53, 15.09], [-2.11, 4.55, 15.54], [-0.24, 0.88, 15.95], [-2.81, 2.54, 15.97], [-0.71, 3.79, 17.12], [-3.28, 5.45, 17.14], [-1.41, 1.78, 17.56], [-4.49, 4.8, 18.01], [-4.71, 0.48, 18.73], [-3.76, 3.93, 19.17], [-2.1, 1.93, 19.61], [-3.03, 3.06, 20.33], [-0.7, 0.62, 20.78], [-4.24, 2.41, 21.2], [-2.1, 4.07, 21.21], [-4.59, 5.36, 22.19], [-1.91, 1.65, 22.31], [-0.65, 3.33, 22.81], [-3.06, 0.9, 23.19], [-4.02, 1.94, 24.02], [-2.09, 0.03, 24.15], [-1.53, 3.31, 24.84], [-2.15, 4.72, 25.4], [-4.78, 2.69, 26.04], [-3.38, 4.41, 26.4], [-0.19, 0.1, 26.0], [-11.34, 0.37, 6.76], [-0.39, 2.68, 6.5], [-13.0, 4.0, 7.16], [-10.63, 1.65, 7.42], [-11.75, 2.63, 8.18], [-9.68, 1.12, 8.67], [-13.69, 4.35, 9.11], [-13.86, 0.08, 9.8], [-12.24, 2.99, 10.27], [-11.11, 4.87, 10.6], [-12.95, 1.0, 10.8], [-10.82, 2.26, 11.88], [-13.38, 3.92, 11.9], [-11.51, 0.26, 12.32], [-9.89, 3.27, 12.76], [-10.82, 4.41, 13.49], [-13.86, 2.4, 13.93], [-12.21, 0.4, 14.37], [-13.13, 1.53, 15.09], [-11.51, 4.55, 15.54], [-9.64, 0.88, 15.95], [-12.21, 2.54, 15.97], [-10.11, 3.79, 17.12], [-12.68, 5.45, 17.14], [-10.81, 1.78, 17.56], [-13.88, 4.8, 18.01], [-14.11, 0.48, 18.73], [-13.16, 3.93, 19.17], [-11.5, 1.93, 19.61], [-12.43, 3.06, 20.33], [-10.1, 0.62, 20.78], [-13.64, 2.41, 21.2], [-11.5, 4.07, 21.21], [-14.13, 5.38, 22.38], [-11.26, 1.51, 22.48], [-10.04, 3.26, 22.95], [-12.49, 0.86, 23.33], [-13.36, 2.01, 24.08], [-12.5, 5.21, 24.33], [-10.81, 3.27, 25.03], [-11.84, 4.42, 25.58], [-14.37, 2.23, 26.15], [-13.02, 3.84, 26.55], [-10.92, 5.45, 26.44], [-3.13, 1.52, 44.7], [-3.46, 4.42, 44.67], [-14.23, 2.06, 44.47], [-5.22, 5.44, 44.3], [-1.28, 0.42, 44.18], [-7.19, 4.89, 44.46], [-5.25, 3.84, 43.01], [-3.45, 2.86, 43.09], [-7.19, 3.24, 42.88], [-4.66, 1.12, 42.71], [-1.94, 4.34, 42.61], [-1.69, 1.57, 42.49], [-6.67, 2.14, 41.1], [-6.94, 4.88, 41.06], [-3.75, 2.74, 40.92], [-1.02, 0.4, 40.82], [-4.8, 0.91, 40.63], [-3.0, 0.02, 40.48], [-1.76, 4.12, 39.56], [-6.99, 3.31, 39.32], [-3.71, 3.78, 39.13], [-0.92, 1.42, 39.05], [-5.56, 4.82, 38.89], [-5.14, 2.07, 38.87], [-3.1, 2.56, 37.45], [-3.38, 5.28, 37.44], [-7.32, 3.22, 37.27], [-4.53, 0.86, 37.2], [-1.25, 1.33, 37.0], [-6.48, 0.52, 36.76], [-5.24, 4.56, 35.9], [-3.42, 3.75, 35.66], [-7.19, 4.22, 35.47], [-4.4, 1.86, 35.39], [-2.0, 5.25, 35.23], [-1.57, 2.51, 35.21], [-6.58, 3.0, 33.79], [-6.16, 0.26, 33.78], [-3.76, 3.66, 33.61], [-0.96, 1.3, 33.54], [-4.73, 1.76, 33.34], [-2.91, 0.96, 33.1], [-1.68, 4.96, 32.28], [-6.92, 4.18, 32.02], [-3.63, 4.65, 31.83], [-0.73, 2.22, 31.7], [-4.8, 0.22, 31.59], [-5.06, 2.95, 31.55], [-2.96, 3.38, 30.18], [-2.63, 0.67, 30.22], [-7.21, 4.08, 29.95], [-4.44, 1.7, 29.91], [-1.15, 2.14, 29.66], [-6.4, 1.38, 29.45], [-5.15, 5.37, 28.59], [-3.33, 4.56, 28.49], [-7.15, 5.13, 28.19], [-4.24, 2.65, 28.11], [-1.23, 0.57, 28.18], [-1.32, 3.3, 27.83], [-10.18, 1.52, 44.7], [-10.51, 4.42, 44.67], [-7.18, 2.06, 44.47], [-12.27, 5.44, 44.3], [-8.33, 0.42, 44.18], [-14.24, 4.89, 44.46], [-12.29, 3.84, 43.01], [-10.49, 2.86, 43.09], [-14.24, 3.24, 42.88], [-11.71, 1.12, 42.71], [-8.99, 4.34, 42.61], [-8.74, 1.57, 42.49], [-13.72, 2.14, 41.1], [-13.98, 4.88, 41.06], [-10.8, 2.74, 40.92], [-8.07, 0.4, 40.82], [-11.85, 0.91, 40.63], [-10.05, 0.02, 40.48], [-8.81, 4.12, 39.56], [-14.04, 3.31, 39.32], [-10.76, 3.78, 39.13], [-7.97, 1.42, 39.05], [-12.61, 4.82, 38.89], [-12.19, 2.07, 38.87], [-10.15, 2.56, 37.45], [-10.43, 5.28, 37.44], [-14.37, 3.22, 37.27], [-11.58, 0.86, 37.2], [-8.3, 1.33, 37.0], [-13.53, 0.52, 36.76], [-12.29, 4.56, 35.9], [-10.47, 3.75, 35.66], [-14.24, 4.22, 35.47], [-11.45, 1.86, 35.39], [-9.04, 5.25, 35.23], [-8.62, 2.51, 35.21], [-13.63, 3.0, 33.79], [-13.21, 0.26, 33.78], [-10.8, 3.66, 33.61], [-8.01, 1.3, 33.54], [-11.78, 1.76, 33.34], [-9.96, 0.96, 33.1], [-8.73, 5.01, 32.24], [-13.95, 4.18, 32.0], [-10.69, 4.66, 31.83], [-7.89, 2.31, 31.73], [-11.85, 0.25, 31.57], [-12.12, 2.95, 31.53], [-10.05, 3.46, 30.2], [-9.61, 0.69, 30.13], [-14.38, 4.11, 29.97], [-11.47, 1.75, 29.82], [-8.22, 2.25, 29.65], [-13.34, 1.56, 29.09], [-12.26, 5.26, 28.8], [-10.37, 4.67, 28.46], [-14.16, 4.98, 28.15], [-10.94, 2.56, 27.99], [-8.29, 0.77, 27.93], [-8.64, 3.55, 27.92]], "relaxed_positions_A": [[-6.64, 0.37, 6.76], [-9.79, 2.68, 6.5], [-8.3, 4.0, 7.16], [-5.93, 1.65, 7.42], [-7.05, 2.63, 8.18], [-4.98, 1.12, 8.67], [-8.99, 4.35, 9.11], [-9.16, 0.08, 9.8], [-7.54, 2.99, 10.27], [-6.41, 4.87, 10.6], [-8.25, 1.0, 10.8], [-6.12, 2.26, 11.88], [-8.68, 3.92, 11.9], [-6.81, 0.26, 12.32], [-5.19, 3.27, 12.76], [-6.12, 4.41, 13.49], [-9.16, 2.4, 13.93], [-7.51, 0.4, 14.37], [-8.43, 1.53, 15.09], [-6.81, 4.55, 15.54], [-4.94, 0.88, 15.95], [-7.51, 2.54, 15.97], [-5.41, 3.79, 17.12], [-7.98, 5.45, 17.14], [-6.11, 1.78, 17.56], [-9.19, 4.8, 18.01], [-9.41, 0.48, 18.73], [-8.46, 3.93, 19.17], [-6.8, 1.93, 19.61], [-7.73, 3.06, 20.33], [-5.4, 0.62, 20.78], [-8.94, 2.41, 21.2], [-6.8, 4.07, 21.21], [-9.47, 5.32, 22.37], [-6.56, 1.44, 22.54], [-5.36, 3.33, 22.69], [-7.81, 0.76, 23.34], [-8.66, 1.88, 24.18], [-7.95, 5.03, 24.35], [-5.4, 4.3, 24.51], [-6.64, 4.92, 25.32], [-9.46, 2.03, 26.35], [-6.66, 3.78, 26.49], [-5.85, 0.82, 26.19], [-1.94, 0.37, 6.76], [-5.09, 2.68, 6.5], [-3.6, 4.0, 7.16], [-1.24, 1.65, 7.42], [-2.35, 2.63, 8.18], [-0.28, 1.12, 8.67], [-4.29, 4.35, 9.11], [-4.46, 0.08, 9.8], [-2.84, 2.99, 10.27], [-1.71, 4.87, 10.6], [-3.55, 1.0, 10.8], [-1.42, 2.26, 11.88], [-3.98, 3.92, 11.9], [-2.11, 0.26, 12.32], [-0.49, 3.27, 12.76], [-1.42, 4.41, 13.49], [-4.46, 2.4, 13.93], [-2.81, 0.4, 14.37], [-3.73, 1.53, 15.09], [-2.11, 4.55, 15.54], [-0.24, 0.88, 15.95], [-2.81, 2.54, 15.97], [-0.71, 3.79, 17.12], [-3.28, 5.45, 17.14], [-1.41, 1.78, 17.56], [-4.49, 4.8, 18.01], [-4.71, 0.48, 18.73], [-3.76, 3.93, 19.17], [-2.1, 1.93, 19.61], [-3.03, 3.06, 20.33], [-0.7, 0.62, 20.78], [-4.24, 2.41, 21.2], [-2.1, 4.07, 21.21], [-4.61, 5.36, 22.19], [-1.9, 1.64, 22.3], [-0.65, 3.32, 22.76], [-3.08, 0.92, 23.17], [-4.04, 1.96, 23.99], [-2.12, 0.09, 24.19], [-1.5, 3.35, 24.78], [-2.14, 4.72, 25.37], [-4.81, 2.69, 25.99], [-3.36, 4.35, 26.37], [-0.2, 0.11, 26.0], [-11.34, 0.37, 6.76], [-0.39, 2.68, 6.5], [-13.0, 4.0, 7.16], [-10.63, 1.65, 7.42], [-11.75, 2.63, 8.18], [-9.68, 1.12, 8.67], [-13.69, 4.35, 9.11], [-13.86, 0.08, 9.8], [-12.24, 2.99, 10.27], [-11.11, 4.87, 10.6], [-12.95, 1.0, 10.8], [-10.82, 2.26, 11.88], [-13.38, 3.92, 11.9], [-11.51, 0.26, 12.32], [-9.89, 3.27, 12.76], [-10.82, 4.41, 13.49], [-13.86, 2.4, 13.93], [-12.21, 0.4, 14.37], [-13.13, 1.53, 15.09], [-11.51, 4.55, 15.54], [-9.64, 0.88, 15.95], [-12.21, 2.54, 15.97], [-10.11, 3.79, 17.12], [-12.68, 5.45, 17.14], [-10.81, 1.78, 17.56], [-13.88, 4.8, 18.01], [-14.11, 0.48, 18.73], [-13.16, 3.93, 19.17], [-11.5, 1.93, 19.61], [-12.43, 3.06, 20.33], [-10.1, 0.62, 20.78], [-13.64, 2.41, 21.2], [-11.5, 4.07, 21.21], [-14.15, 5.37, 22.35], [-11.25, 1.51, 22.46], [-10.06, 3.26, 22.9], [-12.49, 0.85, 23.29], [-13.37, 2.0, 24.05], [-12.51, 5.19, 24.28], [-10.78, 3.29, 25.0], [-11.83, 4.42, 25.53], [-14.35, 2.24, 26.06], [-13.01, 3.82, 26.49], [-10.95, 5.46, 26.4], [-3.14, 1.49, 44.65], [-3.48, 4.39, 44.63], [-14.24, 2.03, 44.42], [-5.23, 5.41, 44.25], [-1.3, 0.39, 44.13], [-7.2, 4.86, 44.41], [-5.26, 3.81, 42.97], [-3.46, 2.83, 43.04], [-7.21, 3.21, 42.84], [-4.67, 1.09, 42.66], [-1.95, 4.31, 42.56], [-1.7, 1.54, 42.45], [-6.68, 2.11, 41.05], [-6.95, 4.85, 41.02], [-3.77, 2.71, 40.88], [-1.03, 0.38, 40.77], [-4.81, 0.88, 40.58], [-3.02, -0.01, 40.43], [-1.78, 4.09, 39.52], [-7.0, 3.28, 39.28], [-3.73, 3.75, 39.08], [-0.93, 1.39, 39.01], [-5.58, 4.79, 38.84], [-5.16, 2.04, 38.83], [-3.11, 2.54, 37.41], [-3.39, 5.25, 37.39], [-7.34, 3.19, 37.23], [-4.54, 0.83, 37.15], [-1.26, 1.3, 36.96], [-6.49, 0.49, 36.72], [-5.26, 4.53, 35.86], [-3.43, 3.72, 35.62], [-7.21, 4.19, 35.42], [-4.41, 1.83, 35.35], [-2.01, 5.23, 35.18], [-1.59, 2.48, 35.17], [-6.59, 2.97, 33.75], [-6.17, 0.23, 33.73], [-3.77, 3.63, 33.57], [-0.97, 1.27, 33.49], [-4.74, 1.74, 33.3], [-2.92, 0.93, 33.06], [-1.7, 4.91, 32.24], [-6.94, 4.15, 31.97], [-3.65, 4.62, 31.79], [-0.74, 2.17, 31.65], [-4.82, 0.2, 31.55], [-5.07, 2.92, 31.51], [-2.97, 3.33, 30.13], [-2.65, 0.63, 30.18], [-7.22, 4.05, 29.9], [-4.45, 1.67, 29.87], [-1.15, 2.09, 29.61], [-6.42, 1.35, 29.43], [-5.17, 5.34, 28.55], [-3.36, 4.51, 28.45], [-7.18, 5.11, 28.15], [-4.28, 2.62, 28.06], [-1.24, 0.48, 28.19], [-1.29, 3.22, 27.76], [-10.19, 1.49, 44.65], [-10.53, 4.39, 44.63], [-7.19, 2.03, 44.42], [-12.28, 5.41, 44.25], [-8.34, 0.39, 44.13], [-14.25, 4.86, 44.41], [-12.31, 3.81, 42.97], [-10.51, 2.83, 43.04], [-14.26, 3.21, 42.84], [-11.72, 1.09, 42.66], [-9.0, 4.31, 42.56], [-8.75, 1.54, 42.45], [-13.73, 2.11, 41.05], [-14.0, 4.85, 41.02], [-10.81, 2.71, 40.88], [-8.08, 0.38, 40.77], [-11.86, 0.88, 40.58], [-10.06, -0.01, 40.43], [-8.82, 4.09, 39.52], [-14.05, 3.28, 39.28], [-10.78, 3.75, 39.08], [-7.98, 1.39, 39.01], [-12.63, 4.79, 38.84], [-12.21, 2.04, 38.83], [-10.16, 2.54, 37.41], [-10.44, 5.25, 37.39], [-14.39, 3.19, 37.23], [-11.59, 0.83, 37.15], [-8.31, 1.3, 36.96], [-13.54, 0.49, 36.72], [-12.31, 4.53, 35.86], [-10.48, 3.72, 35.62], [-14.26, 4.19, 35.42], [-11.46, 1.83, 35.35], [-9.06, 5.23, 35.18], [-8.64, 2.48, 35.17], [-13.64, 2.97, 33.75], [-13.22, 0.23, 33.73], [-10.82, 3.63, 33.57], [-8.02, 1.27, 33.49], [-11.79, 1.74, 33.3], [-9.97, 0.93, 33.06], [-8.74, 4.98, 32.19], [-13.96, 4.15, 31.95], [-10.71, 4.63, 31.78], [-7.92, 2.28, 31.68], [-11.86, 0.22, 31.52], [-12.13, 2.92, 31.48], [-10.07, 3.43, 30.14], [-9.62, 0.66, 30.08], [-14.39, 4.07, 29.93], [-11.48, 1.72, 29.77], [-8.23, 2.23, 29.6], [-13.34, 1.53, 29.02], [-12.27, 5.23, 28.75], [-10.38, 4.66, 28.41], [-14.18, 4.94, 28.11], [-10.93, 2.53, 27.93], [-8.31, 0.77, 27.87], [-8.65, 3.54, 27.86]], "largest_force_eV_per_A": 0.061}, "notes_on_the_results": {"warnings": ["The joined cell has rearranged, moving an atom of O in Lu₂Si₂O₇ by 1.6 Å, and another search could end elsewhere."]}, "run_times": ["structure search with the learned potential PET-MAD and D3 (252 atoms): 840 s on 16 vCPUs (AMD EPYC).", "r²SCAN+rVV10 potentials and edges of a bulk crystal in our DFT code (11 atoms): 4 s on 16 vCPUs (AMD EPYC).", "HSE06 band edges of a bulk crystal in our DFT code (11 atoms): 17 s on 16 vCPUs (AMD EPYC).", "r²SCAN+rVV10 potentials and edges of a bulk crystal in our DFT code (12 atoms): 6 s on 16 vCPUs (AMD EPYC).", "HSE06 band edges of a bulk crystal in our DFT code (12 atoms): 7 s on 16 vCPUs (AMD EPYC).", "r²SCAN+rVV10 relaxation of a slab in our DFT code, 3 runs (132 to 252 atoms): 823 to 9,759 s each on 16 vCPUs (AMD EPYC, Intel Xeon).", "r²SCAN+rVV10 single point of a slab in our DFT code, 2 runs (132 to 252 atoms): 147 to 2,452 s each on 16 vCPUs (AMD EPYC).", "r²SCAN+rVV10 relaxation of a slab in our DFT code (120 atoms): 126 s on 16 vCPUs (AMD EPYC).", "r²SCAN+rVV10 single point of a slab in our DFT code (120 atoms): 48 s on 16 vCPUs (AMD EPYC)."]}